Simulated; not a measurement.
{"material": "R-3m RbErS₂(10-14) on Fm-3m PbSe(110)", "family": "junctions of semiconductors and insulators", "design": {"substrate": "PbSe", "film": "RbErS2", "fit": 1}, "method": "One abrupt interface between two stoichiometric slabs in vacuum, at 0 K, with the film strained to the substrate. Indices are on the axes of each space group's standard setting. Each crystal was relaxed beforehand in r²SCAN+rVV10 in VASP. The learned potential PET-MAD ranked its faces and endings, and with D3 chose the arrangement, and but for magnetic metals and some other magnets set the film's thinning and inner displacements and each slab's far face, which DFT holds as they are. r²SCAN+rVV10 in our DFT code (PAW, 480 eV, dipole correction) relaxed up to 6 Å on each side of the interface, and the same atoms of each slab alone, for up to three pairs of endings. The values are those of the pair with the highest work of separation less the cost of its two cuts, which is the potential's less what the bare slabs gain in DFT. Band edges are those of the unstrained bulk crystals in HSE06, plus any spin–orbit shift, lined up by the atoms' potentials in each slab's middle, and followed to the interface along any field there. The spin–orbit shifts of PbSe are HSE06's own, on that build. They're how far the whole zone's edges move, against the mean potential, when the coupling is turned on. The spin–orbit shifts of RbErS₂ are from r²SCAN in VASP.", "check_against_measurements": {"summary": "The valence offsets were compared with published measurements on 103 pairs, whatever face was measured, and the conduction offsets on 40, many of them derived from measured gaps. They were 0.91 and 0.93 eV off (root mean square). Half of the valence offsets were within 0.38 eV, but 19 missed by over 1 eV, and the worst by 3.9 eV. Sorted afterwards, those with a face that is said to be made neutral by a partly filled plane, or with a warning of a field, did no better than predicting no change, and those with a gap of over 6 eV were about 1.2 eV off. The work and the dipole are unchecked. About a fifth of the library was added after this comparison: most of its magnets, ordered alloys and semimetals, every crystal of over 24 atoms, and those with Pr, Nd or a noble gas.", "properties": {"valence offset": {"bar": "missed, with a mean error in a change of 0.92 eV, against a bar of 0.35 and 1.76 for predicting no change", "least_change_taken_as_resolved": "0.95 eV"}, "conduction offset": {"bar": "missed, with a mean error in a change of 0.70 eV, against a bar of 0.35 and 1.42 for predicting no change", "least_change_taken_as_resolved": "0.95 eV"}}}, "known_limit": "Where our DFT code holds a lanthanide's 4f shell in the core, it uses pslibrary's PAW files with an added f projector. That projector was set by agreement with VASP, so a repeat in VASP isn't wholly independent. Our DFT code often warns that a k-mesh, which is shifted off Γ, lacks the crystal's symmetry. For 107 bulk crystals with that warning, the HSE06 gaps were within 0.1 eV of VASP's. Its effect on the slabs is untested.", "warnings": ["The 4f electrons of Er are held in the core, as for a trivalent atom, by pslibrary's PAW files with an added f projector that was set by agreement with VASP.", "Nothing tests how far the two crystals would react in time, or whether this interface could be grown. Other faces, endings or oxygen contents can give very different values."], "caution": "Some of these results are doubtful; see the notes after them.", "substrate": {"formula": "PbSe", "space_group": "Fm-3m", "lattice_lengths_A": [6.145, 6.145, 6.145], "face": "(110)", "cells_in_the_ending": 1, "outer_planes_before_relaxing": "PbSe, PbSe at 2.2 Å", "on_the_relaxed_bare_face": "each element's outermost atom lies at a depth of 0.0 Å for Se and 0.1 Å for Pb", "hse06_gap_eV": 0.15, "r2scan_rvv10_gap_without_spin_orbit_coupling_eV": 0.57, "spin_orbit_coupling_included": true, "bare_ionisation_energy_eV": 4.69, "bare_electron_affinity_eV": 4.54}, "film": {"formula": "RbErS2", "space_group": "R-3m", "lattice_lengths_A": [3.999, 3.999, 22.825], "face": "(10-14)", "cells_in_the_ending": 1, "outer_planes_before_relaxing": "RbErS, S at 0.5 Å, RbErS at 3.1 Å", "on_the_relaxed_bare_face": "each element's outermost atom lies at a depth of 0.0 Å for Rb, 0.1 Å for S and 0.5 Å for Er", "note": "The lattice lengths are the unstrained crystal's, and the bare levels the strained film's.", "hse06_gap_eV": 3.16, "r2scan_rvv10_gap_without_spin_orbit_coupling_eV": 2.63, "spin_orbit_coupling_included": true, "bare_ionisation_energy_eV": 5.12, "bare_electron_affinity_eV": 1.96}, "fit": "3 cells of RbErS₂(10-14) on 4 of PbSe(110), with [20-2-1] along [1-10], in 106.8 Å² and 172 atoms; the film is strained by +2.4% and −2.4% in the plane and +0.4% along its normal", "values": {"valence_offset_eV": -1.25, "conduction_offset_eV": 1.76, "work_of_separation_J_per_m2": 0.46, "shortest_distance_across_A": 2.95, "interface_dipole_eV": -0.82, "alignment": "straddling (type I), with the lower conduction edge in PbSe and the higher valence edge in PbSe"}, "standard_errors": {}, "definitions": {"valence_offset_eV": "The film's valence edge less the substrate's.", "conduction_offset_eV": "The film's conduction edge less the substrate's.", "work_of_separation_J_per_m2": "The energy to part the interface into two relaxed slabs, with the film still strained.", "shortest_distance_across_A": "The shortest distance between an atom of the substrate and one of the film.", "interface_dipole_eV": "How far joining raises the film's levels against the substrate's, from where a common vacuum level puts them."}, "search": ["the learned potential PET-MAD, with D3's dispersion, relaxed 32 placings, and has a work of separation of 0.45 J/m² for this one", "PbSe ends, before relaxing and in one cell of its face, in PbSe, PbSe at 2.2 Å", "RbErS₂ ends, before relaxing and in one cell of its face, in RbErS, S at 0.5 Å, RbErS at 3.1 Å", "the potential has no spin, and was given Y in place of Er"], "other_endings": [], "bonding": "shortest distance across 2.95 Å (S–Pb, the film's atom first); contacts within 1.17 times their covalent radii and 0.7 Å of both atoms' shortest: Er–Se 1.9 per nm² at 2.96–3.11 Å, Rb–Se 1.9 per nm² at 3.28–3.39 Å, Rb–Pb 1.9 per nm² at 3.42–3.59 Å, Er–Pb 1.9 per nm² at 3.55–3.71 Å", "structure": {"cell_A": [[8.69, 0.0, 0.0], [0.0, 12.29, 0.0], [0.0, 0.0, 56.0]], "symbols": "Pb Se Pb Se Pb Se Pb Se Pb Se Pb Se Pb Se Pb Se Pb Se Pb Se Pb Se Pb Se Pb Se Pb Se Pb Se Pb Se Pb Se Pb Se Pb Se Pb Se Pb Se Pb Se Pb Se Pb Se Pb Se Pb Se Pb Se Pb Se Pb Se Pb Se Pb Se Pb Se Pb Se Pb Se Pb Se Pb Se Pb Se Pb Se Pb Se Pb Se Pb Se Pb Se Pb Se Pb Se S Rb Er S S Rb Er S S Rb Er S S Rb Er S S Rb Er S S Rb Er S S Rb Er S S Rb Er S S Rb Er S S Rb Er S S Rb Er S S Rb Er S S Rb Er S S Rb Er S S Rb Er S S Rb Er S S Rb Er S S Rb Er S S Rb Er S S Rb Er S S Rb Er S", "substrate_atoms": 88, "positions_from_the_learned_potential_A": [[0.0, 0.2, 6.59], [8.69, 2.99, 6.56], [2.17, 3.08, 8.5], [2.17, 12.28, 8.52], [0.0, 0.03, 10.91], [0.0, 3.04, 10.91], [2.17, 3.07, 12.99], [2.17, 0.0, 12.99], [0.0, 0.0, 15.16], [0.0, 3.07, 15.16], [2.17, 3.07, 17.33], [2.17, 0.0, 17.33], [0.0, 0.0, 19.51], [0.0, 3.07, 19.51], [2.17, 3.07, 21.68], [2.17, 0.0, 21.68], [8.67, 0.04, 23.76], [0.04, 3.08, 23.85], [2.14, 3.13, 26.25], [2.18, 0.02, 26.25], [8.27, 11.92, 28.28], [0.0, 3.17, 28.12], [0.0, 6.34, 6.59], [8.69, 9.13, 6.56], [2.17, 9.23, 8.5], [2.17, 6.14, 8.52], [0.0, 6.17, 10.91], [0.0, 9.18, 10.91], [2.17, 9.22, 12.99], [2.17, 6.14, 12.99], [0.0, 6.14, 15.16], [0.0, 9.22, 15.16], [2.17, 9.22, 17.33], [2.17, 6.14, 17.33], [0.0, 6.14, 19.51], [0.0, 9.22, 19.51], [2.17, 9.22, 21.68], [2.17, 6.14, 21.68], [0.0, 6.1, 23.77], [0.0, 9.25, 23.81], [2.13, 9.23, 26.0], [2.16, 6.19, 26.0], [8.42, 6.12, 28.13], [8.68, 9.21, 27.89], [4.35, 0.2, 6.59], [4.34, 2.99, 6.56], [6.52, 3.08, 8.5], [6.52, 12.28, 8.52], [4.35, 0.03, 10.91], [4.35, 3.04, 10.91], [6.52, 3.07, 12.99], [6.52, 0.0, 12.99], [4.35, 0.0, 15.16], [4.35, 3.07, 15.16], [6.52, 3.07, 17.33], [6.52, 0.0, 17.33], [4.35, 0.0, 19.51], [4.35, 3.07, 19.51], [6.52, 3.07, 21.68], [6.52, 0.0, 21.68], [4.25, 0.04, 23.85], [4.36, 3.07, 23.76], [6.48, 3.09, 26.26], [6.35, 12.28, 26.25], [4.21, 12.07, 28.19], [4.43, 3.39, 28.34], [4.35, 6.34, 6.59], [4.34, 9.13, 6.56], [6.52, 9.23, 8.5], [6.52, 6.14, 8.52], [4.35, 6.17, 10.91], [4.35, 9.18, 10.91], [6.52, 9.22, 12.99], [6.52, 6.14, 12.99], [4.35, 6.14, 15.16], [4.35, 9.22, 15.16], [6.52, 9.22, 17.33], [6.52, 6.14, 17.33], [4.35, 6.14, 19.51], [4.35, 9.22, 19.51], [6.52, 9.22, 21.68], [6.52, 6.14, 21.68], [4.26, 6.08, 23.78], [4.35, 9.23, 23.73], [6.45, 9.2, 26.0], [6.49, 6.17, 26.06], [4.27, 6.2, 28.02], [4.35, 9.27, 28.19], [1.47, 10.8, 49.38], [7.57, 0.56, 49.44], [3.16, 0.56, 48.93], [5.04, 10.8, 48.92], [3.22, 8.75, 46.3], [0.68, 10.8, 46.18], [5.1, 10.8, 46.17], [6.9, 0.56, 45.93], [4.99, 10.82, 43.4], [2.49, 0.55, 43.15], [6.83, 0.54, 43.15], [8.67, 10.75, 42.9], [6.75, 8.77, 40.43], [4.24, 10.79, 40.18], [8.59, 10.78, 40.17], [1.74, 0.51, 39.93], [8.5, 10.82, 37.45], [5.99, 0.55, 37.21], [1.65, 0.54, 37.2], [3.49, 10.75, 36.95], [1.56, 8.7, 34.41], [7.77, 10.75, 34.13], [3.39, 10.74, 34.2], [5.24, 0.49, 34.11], [3.34, 10.84, 31.46], [0.86, 8.74, 31.04], [5.12, 8.78, 31.05], [6.93, 10.89, 30.75], [1.47, 2.61, 49.38], [7.57, 4.66, 49.44], [3.16, 4.66, 48.93], [5.04, 2.61, 48.92], [3.22, 0.56, 46.3], [0.68, 2.61, 46.18], [5.1, 2.61, 46.17], [6.9, 4.66, 45.93], [4.99, 2.63, 43.4], [2.49, 4.64, 43.15], [6.83, 4.64, 43.15], [8.67, 2.55, 42.9], [6.75, 0.58, 40.43], [4.24, 2.59, 40.18], [8.59, 2.59, 40.17], [1.74, 4.6, 39.93], [8.5, 2.63, 37.45], [5.99, 4.64, 37.21], [1.65, 4.64, 37.2], [3.49, 2.55, 36.95], [1.56, 0.52, 34.46], [7.73, 2.59, 34.32], [3.38, 2.59, 34.25], [5.23, 4.65, 33.95], [3.33, 2.51, 31.57], [0.87, 0.65, 31.28], [5.22, 0.59, 31.49], [6.98, 2.53, 31.23], [1.47, 6.71, 49.38], [7.57, 8.75, 49.44], [3.16, 8.76, 48.93], [5.04, 6.71, 48.92], [3.22, 4.66, 46.3], [0.68, 6.7, 46.18], [5.1, 6.7, 46.17], [6.9, 8.75, 45.93], [4.99, 6.73, 43.4], [2.49, 8.74, 43.15], [6.83, 8.73, 43.15], [8.67, 6.65, 42.9], [6.75, 4.68, 40.43], [4.24, 6.69, 40.18], [8.59, 6.68, 40.17], [1.74, 8.7, 39.93], [8.5, 6.73, 37.45], [5.99, 8.74, 37.21], [1.65, 8.73, 37.2], [3.49, 6.65, 36.95], [1.56, 4.64, 34.43], [7.75, 6.66, 34.07], [3.41, 6.67, 34.13], [5.26, 8.71, 33.81], [3.36, 6.64, 31.33], [0.89, 4.51, 31.14], [5.18, 4.46, 31.21], [6.84, 6.59, 30.53]], "relaxed_positions_A": [[0.0, 0.2, 6.59], [8.69, 2.99, 6.56], [2.17, 3.08, 8.5], [2.17, 12.28, 8.52], [0.0, 0.03, 10.91], [0.0, 3.04, 10.91], [2.17, 3.07, 12.99], [2.17, 0.0, 12.99], [0.0, 0.0, 15.16], [0.0, 3.07, 15.16], [2.17, 3.07, 17.33], [2.17, 0.0, 17.33], [0.0, 0.0, 19.51], [0.0, 3.07, 19.51], [2.17, 3.07, 21.68], [2.17, 0.0, 21.68], [8.67, 0.01, 23.76], [0.04, 3.1, 23.87], [2.15, 3.11, 26.25], [2.18, 0.01, 26.22], [8.3, 11.93, 28.22], [0.02, 3.15, 28.11], [0.0, 6.34, 6.59], [8.69, 9.13, 6.56], [2.17, 9.23, 8.5], [2.17, 6.14, 8.52], [0.0, 6.17, 10.91], [0.0, 9.18, 10.91], [2.17, 9.22, 12.99], [2.17, 6.14, 12.99], [0.0, 6.14, 15.16], [0.0, 9.22, 15.16], [2.17, 9.22, 17.33], [2.17, 6.14, 17.33], [0.0, 6.14, 19.51], [0.0, 9.22, 19.51], [2.17, 9.22, 21.68], [2.17, 6.14, 21.68], [-0.0, 6.07, 23.79], [0.0, 9.28, 23.82], [2.13, 9.2, 26.0], [2.18, 6.18, 26.01], [8.44, 6.1, 28.11], [8.68, 9.19, 27.89], [4.35, 0.2, 6.59], [4.34, 2.99, 6.56], [6.52, 3.08, 8.5], [6.52, 12.28, 8.52], [4.35, 0.03, 10.91], [4.35, 3.04, 10.91], [6.52, 3.07, 12.99], [6.52, 0.0, 12.99], [4.35, 0.0, 15.16], [4.35, 3.07, 15.16], [6.52, 3.07, 17.33], [6.52, 0.0, 17.33], [4.35, 0.0, 19.51], [4.35, 3.07, 19.51], [6.52, 3.07, 21.68], [6.52, 0.0, 21.68], [4.25, 0.01, 23.83], [4.36, 3.09, 23.78], [6.49, 3.08, 26.27], [6.36, 12.28, 26.21], [4.22, 12.08, 28.18], [4.44, 3.37, 28.37], [4.35, 6.34, 6.59], [4.34, 9.13, 6.56], [6.52, 9.23, 8.5], [6.52, 6.14, 8.52], [4.35, 6.17, 10.91], [4.35, 9.18, 10.91], [6.52, 9.22, 12.99], [6.52, 6.14, 12.99], [4.35, 6.14, 15.16], [4.35, 9.22, 15.16], [6.52, 9.22, 17.33], [6.52, 6.14, 17.33], [4.35, 6.14, 19.51], [4.35, 9.22, 19.51], [6.52, 9.22, 21.68], [6.52, 6.14, 21.68], [4.27, 6.07, 23.79], [4.35, 9.26, 23.74], [6.43, 9.18, 26.01], [6.49, 6.17, 26.07], [4.29, 6.19, 28.06], [4.35, 9.27, 28.22], [1.51, 10.79, 49.3], [7.61, 0.54, 49.36], [3.2, 0.55, 48.85], [5.09, 10.79, 48.84], [3.26, 8.74, 46.21], [0.73, 10.78, 46.1], [5.14, 10.78, 46.08], [6.95, 0.54, 45.85], [5.03, 10.81, 43.32], [2.53, 0.53, 43.07], [6.88, 0.52, 43.07], [8.71, 10.73, 42.82], [6.79, 8.76, 40.34], [4.28, 10.77, 40.1], [8.63, 10.77, 40.09], [1.78, 0.49, 39.84], [8.54, 10.81, 37.37], [6.04, 0.53, 37.12], [1.7, 0.52, 37.12], [3.53, 10.73, 36.87], [1.61, 8.69, 34.38], [7.79, 10.74, 34.08], [3.4, 10.72, 34.16], [5.24, 0.48, 34.07], [3.35, 10.84, 31.45], [0.87, 8.73, 31.01], [5.12, 8.78, 31.04], [6.9, 10.88, 30.75], [1.51, 2.59, 49.3], [7.61, 4.64, 49.36], [3.2, 4.64, 48.85], [5.09, 2.59, 48.84], [3.26, 0.54, 46.21], [0.73, 2.59, 46.1], [5.14, 2.59, 46.08], [6.95, 4.64, 45.85], [5.03, 2.61, 43.32], [2.53, 4.63, 43.07], [6.88, 4.62, 43.07], [8.71, 2.54, 42.82], [6.79, 0.56, 40.34], [4.28, 2.58, 40.1], [8.63, 2.57, 40.09], [1.78, 4.59, 39.84], [8.54, 2.61, 37.37], [6.04, 4.63, 37.12], [1.7, 4.62, 37.12], [3.53, 2.54, 36.87], [1.61, 0.51, 34.42], [7.76, 2.58, 34.27], [3.4, 2.58, 34.21], [5.22, 4.63, 33.9], [3.34, 2.48, 31.56], [0.87, 0.63, 31.24], [5.22, 0.57, 31.49], [6.94, 2.5, 31.2], [1.51, 6.69, 49.3], [7.61, 8.74, 49.36], [3.2, 8.74, 48.85], [5.09, 6.69, 48.84], [3.26, 4.64, 46.21], [0.73, 6.69, 46.1], [5.14, 6.69, 46.08], [6.95, 8.74, 45.85], [5.03, 6.71, 43.32], [2.53, 8.72, 43.07], [6.88, 8.72, 43.07], [8.71, 6.63, 42.82], [6.79, 4.66, 40.34], [4.28, 6.67, 40.1], [8.63, 6.67, 40.09], [1.78, 8.68, 39.84], [8.54, 6.71, 37.37], [6.04, 8.72, 37.12], [1.7, 8.72, 37.12], [3.53, 6.63, 36.87], [1.61, 4.62, 34.39], [7.78, 6.65, 33.99], [3.43, 6.66, 34.09], [5.24, 8.7, 33.76], [3.37, 6.62, 31.32], [0.88, 4.48, 31.1], [5.17, 4.42, 31.2], [6.79, 6.57, 30.51]], "largest_force_eV_per_A": 0.022}, "notes_on_the_results": {"warnings": ["Spin–orbit coupling may close or invert PbSe's gap, so its edges may be out by a few tenths of an eV.", "In the slab of RbErS₂, the elements' potentials have shifted from the bulk's by amounts that differ by 0.44 eV, and their mean places its edges.", "The comparison with measurements had no search of the whole zone, and took every spin–orbit shift from r²SCAN, so it doesn't test how the edges of PbSe are found here."]}, "run_times": ["structure search with the learned potential PET-MAD and D3 (172 atoms): 221 s on 16 vCPUs (AMD EPYC).", "r²SCAN+rVV10 potentials and edges of a bulk crystal in our DFT code, 2 runs (2 to 4 atoms): 4 to 11 s each on 16 vCPUs (AMD EPYC, Intel Xeon).", "HSE06 band edges of a bulk crystal in our DFT code (2 atoms): 6 s on 16 vCPUs (AMD EPYC).", "HSE06 band edges of a bulk crystal in our DFT code (4 atoms): 19 s on 16 vCPUs (AMD EPYC).", "r²SCAN+rVV10 relaxation of a slab in our DFT code, 3 runs (84 to 172 atoms): 114 to 1,029 s each on 16 vCPUs (AMD EPYC, Intel Xeon).", "r²SCAN+rVV10 single point of a slab in our DFT code, 3 runs (84 to 172 atoms): 39 to 394 s each on 16 vCPUs (AMD EPYC).", "HSE06 band edges of PbSe, at listed points and over the zone, in our DFT code (2 atoms): 9 s on 16 vCPUs (Intel Xeon).", "HSE06 band edges of PbSe over the zone, without and with spin–orbit coupling, each started from r²SCAN, in our DFT code (2 atoms): 41 s on 16 vCPUs (Intel Xeon).", "HSE06 band edges of RbErS₂, at listed points and over the zone, in our DFT code (4 atoms): 9 s on 16 vCPUs (Intel Xeon)."]}